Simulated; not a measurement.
{"series": "Reactions with SiH2Cl2 in the gas: silylation, by its H–SiHCl2, at a precursor's C2H5", "what_changes": "the precursor, which may be a fragment of one or the product of its earlier exchanges, and may never have been made", "about": "These values are gathered from the members' own records, and the series may have further members that aren't given here. A pair of members is compared in the methods that have both. The methods disagree on it if two put it in opposite orders, each by more than any stated margin, and it's otherwise too close to tell if one is within that margin. Signs are counted likewise. A percentage is null where the mean size is within the margin. Agreement between methods doesn't show that they're right.", "quantities": [{"quantity": "the reaction's enthalpy at 298 K, in kJ/mol", "methods_and_checks": ["Single points in def2-TZVPD in PySCF, on ωB97X-D3(BJ) structures (or in a few cases ωB97X-V's) that the learned potential OrbMol-v2 proposed, with harmonic thermal terms. Each is one reaction of free molecules in the gas, which was listed by rule, and the pair may react faster in another way. Against measurements on small molecules, ωB97M-V missed three of our five marks. Its reaction enthalpies are off by 7 kJ/mol on average (8%) in 27 cases with no transition metal, which passed, and by 20 (24%) in 14 with one, which missed. Its 16 rates of abstraction are off threefold on average, which passed. Its 12 other rates are off twentyfold, and their changes between like cases by 106%, which missed. The worst are its only two of transition metals: Ti(NMe2)4 with NH3 is ten million times too slow, for no known reason, and Fe(CO)4 with H2, which changes spin, 20,000 times too fast. Its 20 activation energies are off by 7 kJ/mol (42%), which missed. In that order CCSD(T), which lacks that Ti case, is off by 6%, 16%, elevenfold, eightfold and 21%. Four more cases have no calculated rate. Nearly all the rates are of silanes and germanes, and none is of Mo, W, Ru, Rh or Ir, nor of an exchange between centres, a silylation, an addition to an oxo or a transfer of O."], "members": [{"member": "Ru(C2H5)Cp(CO)2 + SiH2Cl2 → Ru(SiHCl2)Cp(CO)2 + C2H6 (Cp is cyclopentadienyl, C5H5)", "note": "Its own record has doubts.", "ωB97M-V": -156.8, "PW6B95-D3(BJ)": -158.4, "PBE0-D3(BJ)": -160.9, "r²SCAN-D4": -150.2}, {"member": "Zn(C2H5)2 + SiH2Cl2 → Zn(SiHCl2)(C2H5) + C2H6", "ωB97M-V": -49.2, "PW6B95-D3(BJ)": -56.1, "PBE0-D3(BJ)": -57.3, "r²SCAN-D4": -50.8}], "agreement": {"margin": 4.0, "all methods": {"on_each_member's_sign": {"agree": 2, "disagree": 0}, "on_each_pair's_order": {"agree": 1, "disagree": 0}}, "PW6B95-D3(BJ) against ωB97M-V": {"on_each_member's_sign": {"agree": 2, "disagree": 0}, "on_each_pair's_order": {"agree": 1, "disagree": 0}, "mean_difference": -4.25, "mean_absolute_difference_as_percent_of_the_mean_size": 4.1, "mean_absolute_difference_in_changes_between_members_as_percent_of_their_mean_size": 4.9}, "PBE0-D3(BJ) against ωB97M-V": {"on_each_member's_sign": {"agree": 2, "disagree": 0}, "on_each_pair's_order": {"agree": 1, "disagree": 0}, "mean_difference": -6.1, "mean_absolute_difference_as_percent_of_the_mean_size": 5.9, "mean_absolute_difference_in_changes_between_members_as_percent_of_their_mean_size": 3.7}, "r²SCAN-D4 against ωB97M-V": {"on_each_member's_sign": {"agree": 2, "disagree": 0}, "on_each_pair's_order": {"agree": 1, "disagree": 0}, "mean_difference": 2.5, "mean_absolute_difference_as_percent_of_the_mean_size": 4.0, "mean_absolute_difference_in_changes_between_members_as_percent_of_their_mean_size": 7.6}}}, {"quantity": "the enthalpy of the fastest path's highest saddle over the free reactants at 298 K, in kJ/mol", "methods_and_checks": ["Single points in def2-TZVPD in PySCF, on ωB97X-D3(BJ) structures (or in a few cases ωB97X-V's) that the learned potential OrbMol-v2 proposed, with harmonic thermal terms. Each is one reaction of free molecules in the gas, which was listed by rule, and the pair may react faster in another way. Against measurements on small molecules, ωB97M-V missed three of our five marks. Its reaction enthalpies are off by 7 kJ/mol on average (8%) in 27 cases with no transition metal, which passed, and by 20 (24%) in 14 with one, which missed. Its 16 rates of abstraction are off threefold on average, which passed. Its 12 other rates are off twentyfold, and their changes between like cases by 106%, which missed. The worst are its only two of transition metals: Ti(NMe2)4 with NH3 is ten million times too slow, for no known reason, and Fe(CO)4 with H2, which changes spin, 20,000 times too fast. Its 20 activation energies are off by 7 kJ/mol (42%), which missed. In that order CCSD(T), which lacks that Ti case, is off by 6%, 16%, elevenfold, eightfold and 21%. Four more cases have no calculated rate. Nearly all the rates are of silanes and germanes, and none is of Mo, W, Ru, Rh or Ir, nor of an exchange between centres, a silylation, an addition to an oxo or a transfer of O."], "members": [{"member": "Ru(C2H5)Cp(CO)2 + SiH2Cl2 → Ru(SiHCl2)Cp(CO)2 + C2H6 (Cp is cyclopentadienyl, C5H5)", "note": "Its own record has doubts.", "ωB97M-V": 154.1, "PW6B95-D3(BJ)": 153.7, "PBE0-D3(BJ)": 146.1, "r²SCAN-D4": 149.0}, {"member": "Zn(C2H5)2 + SiH2Cl2 → Zn(SiHCl2)(C2H5) + C2H6", "ωB97M-V": 152.6, "PW6B95-D3(BJ)": 140.3, "PBE0-D3(BJ)": 129.4, "r²SCAN-D4": 128.2}], "agreement": {"margin": 4.0, "all methods": {"on_each_member's_sign": {"agree": 2, "disagree": 0}, "on_each_pair's_order": {"agree": 0, "disagree": 0, "too_close_to_tell": 1}}, "PW6B95-D3(BJ) against ωB97M-V": {"on_each_member's_sign": {"agree": 2, "disagree": 0}, "on_each_pair's_order": {"agree": 0, "disagree": 0, "too_close_to_tell": 1}, "mean_difference": -6.35, "mean_absolute_difference_as_percent_of_the_mean_size": 4.1, "mean_absolute_difference_in_changes_between_members_as_percent_of_their_mean_size": null}, "PBE0-D3(BJ) against ωB97M-V": {"on_each_member's_sign": {"agree": 2, "disagree": 0}, "on_each_pair's_order": {"agree": 0, "disagree": 0, "too_close_to_tell": 1}, "mean_difference": -15.6, "mean_absolute_difference_as_percent_of_the_mean_size": 10.2, "mean_absolute_difference_in_changes_between_members_as_percent_of_their_mean_size": null}, "r²SCAN-D4 against ωB97M-V": {"on_each_member's_sign": {"agree": 2, "disagree": 0}, "on_each_pair's_order": {"agree": 0, "disagree": 0, "too_close_to_tell": 1}, "mean_difference": -14.8, "mean_absolute_difference_as_percent_of_the_mean_size": 9.6, "mean_absolute_difference_in_changes_between_members_as_percent_of_their_mean_size": null}}}]}